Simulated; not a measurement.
{"material": "Pnma HfSi(210) on Pnna GeAsSe(001)", "family": "metals on semiconductors and insulators", "design": {"substrate": "GeAsSe", "film": "HfSi", "fit": 1}, "method": "One abrupt interface between two stoichiometric slabs in vacuum, at 0 K, with the film strained to the substrate. Indices are on the axes of each space group's standard setting. Each crystal was relaxed beforehand in r²SCAN+rVV10 in VASP. The learned potential PET-MAD ranked its faces and endings, and with D3 chose the arrangement, and but for magnetic metals and some other magnets set the film's thinning and inner displacements and each slab's far face, which DFT holds as they are. r²SCAN+rVV10 in our DFT code (PAW, 480 eV, dipole correction) relaxed up to 6 Å on each side of the interface, and the same atoms of each slab alone, for up to three pairs of endings. The values are those of the pair with the highest work of separation less the cost of its two cuts, which is the potential's less what the bare slabs gain in DFT. Band edges are those of the unstrained bulk crystals in HSE06, plus any spin–orbit shift from r²SCAN in VASP, lined up by the atoms' potentials in each slab's middle, and followed to the interface along any field there.", "check_against_measurements": {"summary": "The barriers were compared with published measurements on 249 pairs, whatever face was measured and with a pair's two barriers related by its measured gap, and were 0.45 eV off for electrons and 0.53 for holes (root mean square), with the largest misses on wide gaps. Their differences between two substrates under one metal beat predicting none, though for electrons only narrowly without the gaps of over 5 eV, but those between two metals on one substrate didn't: they were 0.44 eV off against 0.38, though 70% of those measured at 0.2 eV or more had the right sign. The works were compared with those of 62 pairs, mostly from liquid drops on ceramics or glass and then raised by 28% (the median by which the solid metals' calculated surface energies exceed their liquids' measured surface tensions), and were 0.76 J/m² too high on average, most of all on nitrides, SiC and diamond, and their differences were worse than predicting none (1.04 against 0.54 J/m²). The dipole is unchecked. Where two metals' barriers were calculated to differ by 0.65 eV or more, the measured difference was typically a third of that, so a ranking of metals is the calculation's, and may not hold in real contacts. The 25 electron barriers that were calculated at 0.6 eV or less, with 1.5 eV or more for holes, were 0.5 eV too low on average. About a fifth of the library was added after this comparison: most of its magnets, ordered alloys and semimetals, every crystal of over 24 atoms, and those with Pr, Nd or a noble gas. Eleven electron barriers with those metals, seven of them Cr's, were then 0.77 eV off, or 0.43 without Cr on BN, which was 2.2 eV too low. Three more were stopped unfinished.", "properties": {"electron barrier": {"bar": "missed, with an error in a change of substrate of 0.63 eV, against a bar of 0.40 and 1.31 for predicting no change", "least_change_taken_as_resolved": "0.65 eV"}, "hole barrier": {"bar": "missed, with an error in a change of substrate of 0.80 eV, against a bar of 0.40 and 1.71 for predicting no change", "least_change_taken_as_resolved": "0.8 eV"}}, "failed": {"a barrier's change between two metals on one substrate": "an error of 0.44 eV, against a bar of 0.40 and 0.38 for predicting no change", "work of separation": "an error in a change of 1.04 J/m², against a bar of 0.45 and 0.54 for predicting no change"}}, "known_limit": "Against measurements of liquid metals on crystals with a gap, this method's works of separation did worse than predicting no change. They are those of ideal, clean faces, and can be many times the measured ones, above all on diamond, SiC and nitrides.", "warnings": ["Nothing tests how far the two crystals would react in time, or whether this interface could be grown. Other faces, endings or oxygen contents can give very different values."], "caution": "Some of these results are doubtful; see the notes after them.", "substrate": {"formula": "GeAsSe", "space_group": "Pnna", "lattice_lengths_A": [5.091, 10.189, 11.843], "face": "(001)", "cells_in_the_ending": 1, "outer_planes_before_relaxing": "As₂Se₂, Ge₃ at 1.6 Å, Ge at 1.8 Å", "on_the_relaxed_bare_face": "each element's outermost atom lies at a depth of 0.0 Å for Se, 0.3 Å for As and 1.5 Å for Ge", "hse06_gap_eV": 2.28, "r2scan_rvv10_gap_without_spin_orbit_coupling_eV": 1.83, "spin_orbit_coupling_included": true, "bare_ionisation_energy_eV": 6.04, "bare_electron_affinity_eV": 3.76}, "film": {"formula": "HfSi", "space_group": "Pnma", "lattice_lengths_A": [6.853, 3.761, 5.218], "face": "(210)", "cells_in_the_ending": 1, "outer_planes_before_relaxing": "Hf₂Si₂, Hf₂Si₂ at 0.8 Å, Hf₂Si₂ at 2.6 Å", "on_the_relaxed_bare_face": "each element's outermost atom lies at a depth of 0.0 Å for Si and 0.4 Å for Hf", "note": "The lattice lengths are the unstrained crystal's, and the bare levels the strained film's.", "bare_work_function_eV": 4.18}, "fit": "1 cell of HfSi(210) on 1 of GeAsSe(001), with [001] along [100], in 51.9 Å² and 88 atoms; the film is strained by +0.1% and −2.4% in the plane and +0.8% along its normal", "values": {"electron_barrier_eV": 1.25, "hole_barrier_eV": 1.02, "work_of_separation_J_per_m2": 0.8, "shortest_distance_across_A": 2.5, "interface_dipole_eV": -0.84}, "standard_errors": {}, "definitions": {"electron_barrier_eV": "The substrate's conduction edge less the Fermi level.", "hole_barrier_eV": "The Fermi level less the substrate's valence edge.", "work_of_separation_J_per_m2": "The energy to part the interface into two relaxed slabs, with the film still strained.", "shortest_distance_across_A": "The shortest distance between an atom of the substrate and one of the film.", "interface_dipole_eV": "How far joining raises the film's levels against the substrate's, from where a common vacuum level puts them."}, "search": ["the learned potential PET-MAD, with D3's dispersion, relaxed 32 placings, and has a work of separation of 1.09 J/m² for this one", "GeAsSe ends, before relaxing and in one cell of its face, in As₂Se₂, Ge₃ at 1.6 Å, Ge at 1.8 Å", "HfSi ends, before relaxing and in one cell of its face, in Hf₂Si₂, Hf₂Si₂ at 0.8 Å, Hf₂Si₂ at 2.6 Å"], "other_endings": [], "bonding": "shortest distance across 2.50 Å (Si–Se, the film's atom first); contacts within 1.17 times their covalent radii and 0.7 Å of both atoms' shortest: Si–Se 1.9 per nm² at 2.50 Å, Hf–Se 7.7 per nm² at 2.60–3.11 Å, Hf–As 5.8 per nm² at 2.74–2.83 Å, Hf–Ge 1.9 per nm² at 2.96 Å", "structure": {"cell_A": [[5.091, 0.0, 0.0], [0.0, 10.189, 0.0], [0.0, 0.0, 48.0]], "symbols": "Se Se As As Ge Ge Ge Ge As As Se Se Se Se As As Ge Ge Ge Ge As As Se Se Se Se As As Ge Ge Ge Ge As As Se Se Se Se As As Ge Ge Ge Ge As As Se Se Si Si Hf Hf Hf Hf Si Si Si Si Hf Hf Hf Hf Si Si Si Si Hf Hf Hf Hf Si Si Si Si Hf Hf Hf Hf Si Si Si Si Hf Hf Hf Hf Si Si", "substrate_atoms": 48, "positions_from_the_learned_potential_A": [[4.74, 1.58, 6.86], [2.9, 8.61, 6.86], [0.4, 5.96, 7.14], [2.15, 4.23, 7.14], [3.82, 10.19, 8.35], [1.52, 7.64, 8.54], [1.03, 2.56, 8.54], [3.82, 5.1, 8.74], [0.41, 9.31, 9.94], [2.15, 0.88, 9.94], [4.72, 3.49, 10.22], [2.92, 6.7, 10.22], [0.36, 6.69, 12.84], [2.18, 3.5, 12.84], [4.69, 0.87, 13.08], [2.95, 9.32, 13.08], [1.27, 5.09, 14.33], [3.6, 2.55, 14.5], [4.04, 7.64, 14.5], [1.27, 0.0, 14.68], [4.69, 4.22, 15.93], [2.95, 5.97, 15.93], [0.36, 8.6, 16.16], [2.18, 1.59, 16.16], [4.73, 1.59, 18.76], [2.91, 8.6, 18.76], [0.4, 5.97, 19.0], [2.15, 4.22, 19.0], [3.82, 0.0, 20.25], [1.5, 7.64, 20.42], [1.05, 2.55, 20.42], [3.82, 5.09, 20.6], [0.4, 9.32, 21.85], [2.15, 0.87, 21.85], [4.73, 3.5, 22.09], [2.91, 6.69, 22.09], [0.35, 6.8, 25.33], [2.36, 3.89, 24.68], [4.54, 0.86, 24.58], [3.01, 9.13, 25.0], [1.49, 5.12, 26.48], [3.56, 2.45, 26.1], [4.45, 8.37, 26.98], [1.05, 10.02, 26.18], [4.91, 3.72, 27.7], [3.32, 5.47, 28.18], [1.76, 8.17, 28.64], [2.05, 1.43, 27.74], [2.99, 2.61, 41.14], [1.91, 7.71, 41.14], [1.8, 0.15, 40.73], [3.1, 5.24, 40.73], [0.52, 3.21, 40.22], [4.38, 8.31, 40.22], [4.39, 0.83, 40.34], [0.51, 5.92, 40.34], [3.05, 10.06, 38.43], [1.84, 4.96, 38.43], [1.81, 7.65, 38.32], [3.08, 2.56, 38.32], [0.55, 0.53, 37.77], [4.35, 5.62, 37.77], [4.43, 8.31, 37.58], [0.46, 3.21, 37.58], [3.0, 7.35, 35.91], [1.89, 2.26, 35.91], [1.82, 4.94, 35.75], [3.07, 10.04, 35.75], [0.53, 8.0, 35.21], [4.37, 2.91, 35.22], [4.44, 5.59, 35.06], [0.46, 0.49, 35.06], [3.03, 4.63, 33.39], [1.87, 9.71, 33.38], [1.83, 2.22, 33.21], [3.08, 7.32, 33.18], [0.55, 5.27, 32.74], [4.35, 0.19, 32.68], [4.44, 2.87, 32.5], [0.45, 7.98, 32.42], [3.11, 1.93, 30.73], [1.84, 6.95, 30.82], [1.84, 9.74, 30.73], [3.05, 4.6, 30.75], [0.61, 2.53, 30.05], [4.3, 7.61, 29.79], [4.45, 0.15, 29.92], [0.49, 5.18, 30.04]], "relaxed_positions_A": [[4.74, 1.58, 6.86], [2.9, 8.61, 6.86], [0.4, 5.96, 7.14], [2.15, 4.23, 7.14], [3.82, 10.19, 8.35], [1.52, 7.64, 8.54], [1.03, 2.56, 8.54], [3.82, 5.1, 8.74], [0.41, 9.31, 9.94], [2.15, 0.88, 9.94], [4.72, 3.49, 10.22], [2.92, 6.7, 10.22], [0.36, 6.69, 12.84], [2.18, 3.5, 12.84], [4.69, 0.87, 13.08], [2.95, 9.32, 13.08], [1.27, 5.09, 14.33], [3.6, 2.55, 14.5], [4.04, 7.64, 14.5], [1.27, 0.0, 14.68], [4.69, 4.22, 15.93], [2.95, 5.97, 15.93], [0.36, 8.6, 16.16], [2.18, 1.59, 16.16], [4.73, 1.59, 18.76], [2.91, 8.6, 18.76], [0.4, 5.97, 19.0], [2.15, 4.22, 19.0], [3.82, 0.0, 20.25], [1.5, 7.64, 20.42], [1.05, 2.55, 20.42], [3.82, 5.09, 20.6], [0.4, 9.32, 21.85], [2.15, 0.87, 21.85], [4.73, 3.5, 22.09], [2.91, 6.69, 22.09], [0.32, 6.73, 25.32], [2.39, 3.89, 24.62], [4.55, 0.81, 24.52], [3.03, 9.1, 24.96], [1.56, 5.11, 26.48], [3.6, 2.45, 26.03], [4.49, 8.34, 26.94], [1.09, 10.04, 26.14], [4.96, 3.7, 27.68], [3.39, 5.44, 28.21], [1.77, 8.18, 28.68], [2.1, 1.42, 27.67], [2.94, 2.67, 41.2], [1.86, 7.77, 41.2], [1.75, 0.21, 40.79], [3.04, 5.31, 40.79], [0.47, 3.27, 40.28], [4.32, 8.37, 40.28], [4.34, 0.89, 40.4], [0.46, 5.98, 40.4], [3.0, 10.12, 38.5], [1.79, 5.03, 38.5], [1.76, 7.72, 38.38], [3.03, 2.62, 38.38], [0.5, 0.59, 37.84], [4.29, 5.69, 37.84], [4.38, 8.37, 37.64], [0.41, 3.27, 37.64], [2.95, 7.42, 35.97], [1.84, 2.32, 35.97], [1.77, 5.0, 35.82], [3.02, 10.1, 35.82], [0.48, 8.06, 35.28], [4.32, 2.97, 35.28], [4.39, 5.65, 35.12], [0.4, 0.56, 35.12], [2.97, 4.66, 33.44], [1.82, 9.75, 33.43], [1.78, 2.26, 33.28], [3.02, 7.35, 33.26], [0.49, 5.29, 32.77], [4.3, 0.21, 32.73], [4.39, 2.88, 32.56], [0.38, 8.0, 32.47], [3.03, 1.92, 30.76], [1.84, 6.95, 30.85], [1.77, 9.74, 30.75], [3.03, 4.6, 30.8], [0.55, 2.54, 30.12], [4.28, 7.61, 29.8], [4.4, 0.17, 29.95], [0.48, 5.19, 30.05]], "largest_force_eV_per_A": 0.027}, "notes_on_the_results": {"warnings": ["The joined cell has rearranged, moving an atom of Se in GeAsSe by 1.6 Å, and another search could end elsewhere.", "The crystals have begun to react or mix, and the values include that. These atoms have lost at least half of their shortest bonds to their own crystal, and are bonded to the other: 1 Se of GeAsSe (from Ge to Si)."]}, "run_times": ["structure search with the learned potential PET-MAD and D3 (88 atoms): 251 s on 16 vCPUs (AMD EPYC).", "r²SCAN+rVV10 potentials and edges of a bulk crystal in our DFT code (24 atoms): 32 s on 16 vCPUs (Intel Xeon).", "HSE06 band edges of a bulk crystal in our DFT code (24 atoms): 33 s on 60 vCPUs (Intel Xeon).", "r²SCAN+rVV10 relaxation of a slab in our DFT code, 3 runs (40 to 88 atoms): 52 to 385 s each on 16 vCPUs (AMD EPYC, Intel Xeon).", "r²SCAN+rVV10 single point of a slab in our DFT code, 3 runs (40 to 88 atoms): 52 to 433 s each on 16 vCPUs (AMD EPYC, Intel Xeon)."]}